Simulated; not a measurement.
{"property": "segregation of a dopant, solute or vacancy to a planar fault", "host": "GaP", "host_structure": "zinc-blende", "fault": "coherent twin boundary on (1 1 1)", "guest": "Sb on a site of Ga, neutral", "series": ["Guests on sites of Ga at the coherent twin boundary on (1 1 1) in zinc-blende GaP"], "definition": "A segregation energy is that of the cell with the guest at a site, less that with it at the reference, 8.3 Å from the fault's middle. A negative one means that the fault binds the guest. The twin is a rotated one, which keeps the crystal's polarity. The record is for this charge alone, which needn't be the stable one.", "method": "r²SCAN in VASP 6.6.1, with plane waves and PAW, in a fixed periodic cell of 288 sites, in which the faults lie 19 Å apart and the guest 13.4 Å from its images. The learned potential PET-MAD, which knows no charge, relaxed 24 starts, with the guest or its neighbours pushed off each site. r²SCAN relaxed every atom, from each ideal site, and from six pushes of the guest or a neighbour, shaken and without symmetry. It took the PAW files P, Ga and Sb_GW, and our own optimiser moved the atoms. Any Bader charges are critic2's, on VASP's grid, and any moments are within the PAW spheres. The plane waves had a cutoff of 350 eV, with Gaussian smearing of 0.01 eV, and energies are taken to zero width. The k-mesh was 2×2×1, shifted off Γ. Each final structure was run with and without spin, unless it had closed shells and a gap of over 0.4 eV, and the lower state kept. HSE06 and PBEsol repeated the main sites as single points on r²SCAN's structures, at 350 and 350 eV. The structures were scaled by 1.001 for PBEsol, which brings the pure host to that functional's own volume. HSE06 began from r²SCAN's spin, at the one k-point (¼, ¼, ¼) and with a coarser grid for the orbitals, and its energies add r²SCAN's change from those to its own mesh and grid. There is no spin–orbit coupling, and no vibration or temperature. Neighbours are listed out to 2.89 Å, or to 1.22 times the nearest one's distance if that is more. The clean fault's and the perfect crystal's values are from smaller cells, with their own meshes and cutoffs.", "known_errors": "No segregation energy has been checked against a measurement. Wider or longer cells moved ten guests' energies by 0.003 eV (3%) on average, and at most by 0.019. A search with about three times the starts, and harder shakes, changed one of 32 cases drawn at random by over 0.01 eV: an interstitial H, by 0.08. None of those guests had a lone pair. Any checks and tests that are quoted were made in another program, our DFT code, on like cells. On 33 cases in semiconductors, the two programs' segregation energies differed on average by 0.005 eV (2%) in r²SCAN and 0.004 (2%) in HSE06, and at most by 0.04 of 1.5 eV.", "segregation_energy_on_the_site_nearest_the_fault's_middle_eV": {"r2SCAN": -0.067, "HSE06": -0.059, "PBEsol": -0.062}, "agreement": "The methods agree on the sign. They span 0.008, or 13% of their mean size.", "lowest_site_near_the_fault": {"height_ang": 1.98, "segregation_energy_eV": {"r2SCAN": -0.207, "HSE06": -0.195, "PBEsol": -0.204}}, "sites": [{"height_ang": -1.19, "segregation_energy_eV": {"r2SCAN": -0.067, "HSE06": -0.059, "PBEsol": -0.062}, "r2SCAN": {"without_the_guest": {"stacking": "hexagonal", "neighbours_ang": "3 P at 2.369, 1 P at 2.378"}, "neighbours_ang": "2 P at 2.643, 1 P at 2.647, 1 P at 2.702", "move_off_the_site_ang": 0.05, "bader_charge_e": 0.7, "gap_on_a_mesh_that_misses_the_band_edges_eV": 0.71}}, {"height_ang": 1.98, "segregation_energy_eV": {"r2SCAN": -0.207, "HSE06": -0.195, "PBEsol": -0.204}, "r2SCAN": {"without_the_guest": {"stacking": "cubic", "neighbours_ang": "4 P at 2.368"}, "neighbours_ang": "1 P at 2.636, 1 P at 2.651, 2 P at 2.664", "move_off_the_site_ang": 0.08, "bader_charge_e": 0.8, "gap_on_a_mesh_that_misses_the_band_edges_eV": 0.85}}, {"height_ang": -4.35, "segregation_energy_eV": {"r2SCAN": 0.021}, "r2SCAN": {"without_the_guest": {"stacking": "cubic", "neighbours_ang": "4 P at 2.367"}, "neighbours_ang": "2 P at 2.643, 2 P at 2.665", "move_off_the_site_ang": 0.04, "bader_charge_e": 0.8, "gap_on_a_mesh_that_misses_the_band_edges_eV": 0.7}}, {"height_ang": 5.13, "segregation_energy_eV": {"r2SCAN": 0.005}, "r2SCAN": {"without_the_guest": {"stacking": "cubic", "neighbours_ang": "4 P at 2.367"}, "neighbours_ang": "1 P at 2.637, 2 P at 2.646, 1 P at 2.699", "move_off_the_site_ang": 0.07, "bader_charge_e": 0.8, "gap_on_a_mesh_that_misses_the_band_edges_eV": 0.72}}, {"height_ang": -7.5, "segregation_energy_eV": {"r2SCAN": 0.001}, "r2SCAN": {"without_the_guest": {"stacking": "cubic", "neighbours_ang": "4 P at 2.367"}, "neighbours_ang": "1 P at 2.632, 1 P at 2.648, 1 P at 2.656, 1 P at 2.690", "move_off_the_site_ang": 0.07, "bader_charge_e": 0.7, "gap_on_a_mesh_that_misses_the_band_edges_eV": 0.73}}, {"height_ang": 8.29, "role": "the reference", "stands_at_eV": 0.0, "r2SCAN": {"without_the_guest": {"stacking": "cubic", "neighbours_ang": "4 P at 2.367"}, "neighbours_ang": "1 P at 2.628, 1 P at 2.643, 1 P at 2.660, 1 P at 2.692", "move_off_the_site_ang": 0.08, "bader_charge_e": 0.8, "gap_on_a_mesh_that_misses_the_band_edges_eV": 0.73}}], "change_in_the_fault's_energy_for_each_percent_of_those_sites_mJ_per_m2": {"about": "It's an estimate for dilute guests spread at random, with no segregation. One part sums the energies on the 4 atomic planes of Ga nearest the fault, and is uncertain by about 0.2, from the reference alone. The other is from the fault's own stress, as each per cent changes the lattice by +0.145%, taken as alike along all axes.", "r2SCAN": -2.5, "its_parts": {"from_the_sites": -3.1, "from_the_lattice": 0.6}}, "relaxation_volume_at_the_reference_from_the_cell's_pressure_r2SCAN_ang3": 17.7, "clean_fault_r2SCAN": {"energy_mJ_per_m2": 20.4, "expansion_along_the_normal_ang": 0.013, "volume_for_each_site_ang3": 20.43}, "perfect_crystal_r2SCAN": {"space_group": "F-43m (216)", "unstrained_cell_to_which_the_indices_refer": {"a_ang": 5.466, "b_ang": 5.466, "c_ang": 5.466, "alpha": 90.0, "beta": 90.0, "gamma": 90.0}, "bulk_modulus_at_fixed_shape_and_sites_GPa": 91, "unstrained_gap_on_its_own_denser_mesh_eV": 1.9}, "structures_r2SCAN": {"about": "The atoms are those nearest the guest, in Å from it, with z along the fault's normal.", "cell_ang": [[11.596, -6.695, 0.0], [0.0, 13.39, 0.0], [0.0, 0.0, 37.899]], "at_a_height_of_-1.19_ang": ["Sb 0.000 0.000 0.000", "P -2.135 1.240 -0.935", "P 2.134 1.247 -0.942", "P -0.006 -2.473 -0.946", "P -0.008 0.013 2.701", "Ga 1.956 -3.394 -0.044", "Ga -0.006 -2.269 3.196", "Ga 3.921 0.015 -0.045", "Ga -1.967 -3.395 -0.043", "Ga 1.970 1.151 3.197", "Ga -3.928 0.011 -0.041", "Ga 1.963 3.409 -0.043", "Ga -1.967 3.406 -0.041", "Ga -1.982 1.152 3.199", "Ga -0.004 -2.263 -3.282", "Ga -1.966 1.141 -3.276", "Ga 1.962 1.144 -3.280"], "at_the_reference": ["Sb 0.000 0.000 0.000", "P 2.142 1.207 -0.929", "P 0.069 -2.461 -0.961", "P -2.117 1.272 -0.986", "P 0.083 0.009 2.691", "Ga -1.902 -1.126 3.177", "Ga -3.869 0.012 -0.064", "Ga -1.900 -3.383 -0.060", "Ga -1.911 3.414 -0.060", "Ga 0.063 2.289 3.183", "Ga 2.002 3.392 -0.052", "Ga 2.024 -3.390 -0.054", "Ga 2.046 -1.137 3.189", "Ga 3.964 -0.001 -0.050", "Ga -1.920 1.148 -3.308", "Ga 0.053 -2.259 -3.295", "Ga 2.001 1.132 -3.277"]}, "run_times": ["r²SCAN relaxation of the perfect crystal, in VASP (2 atoms): 101 s on 16 vCPUs (AMD EPYC).", "r²SCAN relaxation of a fault, with single points of it and of the perfect crystal, in VASP (24 atoms): 534 s on 32 vCPUs (AMD EPYC).", "a search of a guest's sites and forms on the learned potential PET-MAD (288 atoms): 108 s on 16 vCPUs (Intel Xeon).", "r²SCAN runs of the wide cell without a guest, in VASP, 2 runs (288 atoms): 885 to 5,786 s each on 32 vCPUs (AMD EPYC).", "r²SCAN relaxation and single point of a guest at one site, in VASP, 42 runs (288 atoms): 4,748 to 21,098 s each on 32 vCPUs (AMD EPYC, Intel Xeon).", "HSE06 single points on r²SCAN's structures, in VASP, 3 runs (288 atoms): 6,489 to 8,267 s each on 32 vCPUs (AMD EPYC).", "PBEsol search for the perfect crystal's volume, in VASP (2 atoms): 11 s on 16 vCPUs (AMD EPYC).", "PBEsol single points on r²SCAN's structures, in VASP, 3 runs (288 atoms): 438 to 545 s each on 32 vCPUs (AMD EPYC)."]}